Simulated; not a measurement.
{"formula": "VPd3Pt4", "space_group": "C2/m", "property": "orbital make-up of the electronic states", "method": {"name": "r²SCAN, with Löwdin's projections of the states", "program": "our DFT code", "known_error": "In our tests on 61 crystals, our DFT code and VASP agreed within 0.05 eV on a centre and 1 point on a share nine times in ten, but another choice of orbitals often changes a share by 10 to 60% of itself, and typically moves a centre by 0.1 eV, or by 0.3 for an early metal's d and 0.7 for a metal's p."}, "notes": ["Our DFT code projects the states on free atoms' orbitals, made orthogonal by Löwdin's method, and our own script averages over energy, so counts and shares are approximate.", "A shell's centre is the mean energy of the middle 80% of its filled states, over all its element's atoms, and its marks are the means around their 10% and 90% points. Its count includes its share of the bonds, so a formally empty shell has one too.", "Energies are from the Fermi level, and states are counted down to −12 eV, or −17 for V 3d. A shell may have gaps between its marks, so its centre is a mean and needn't be a level. Weight in a distant band can pull a mark far out, and the centre too.", "Densities of states are of both spins, and are converged to about 5%, except beside narrow peaks and in dips. Those at the Fermi level are averaged over about 0.1 eV, so beside a steep edge they take in its tail.", "The rest of the states lies in shells that aren't named, such as most elements' outer s, or in no orbital, as between the atoms. Most metals' empty p shells aren't projected on, so their neighbours' counts and shares take in part of that weight.", "These states are calculated without spin–orbit coupling, which would split Pt 5d."], "caution": "The crystal's structure or ground state is in some doubt; see the notes after the results.", "values": {"filled_shells": {"V 3d": {"electrons_per_atom": 3.7, "centre_eV": -2.4, "lower_mark_eV": -5.5, "upper_mark_eV": -0.4}, "Pd 4d": {"electrons_per_atom": 9.2, "centre_eV": -3.03, "lower_mark_eV": -5.5, "upper_mark_eV": -0.8}, "Pt 5d": {"electrons_per_atom": 8.9, "centre_eV": -3.49, "lower_mark_eV": -5.8, "upper_mark_eV": -0.9}}, "states_at_the_fermi_level_per_eV_per_atom": 0.84, "mean_states_per_eV_per_atom_in_ranges_from_the_fermi_level": {"−1.5 to 0 eV": 1.2, "−0.3 to 0 eV": 0.92, "0 to 0.3 eV": 0.87, "0 to 1.5 eV": 0.85}, "shares_at_the_fermi_level_percent": {"Pt 5d": 43, "Pd 4d": 31, "V 3d": 16, "the rest": 10}, "states_at_the_fermi_level_per_eV_per_atom_of_its_element": {"V 3d": 1.07, "Pd 4d": 0.7, "Pt 5d": 0.71}}, "structure": {"cell": {"a": 8.742, "b": 3.862, "c": 7.81, "beta": 116.5}, "sites": [["V", "2a", 0, 0, 0], ["Pd", "2c", 0, 0, 0.5], ["Pd", "4i", 0.4991, 0, 0.7581], ["Pt", "4i", 0.2482, 0, 0.3697], ["Pt", "4i", 0.2539, 0, 0.8795]], "relaxed_in": "r²SCAN", "starting_structure": "a guess, made by putting other elements into another crystal's structure, and relaxing or resizing it with learned potentials"}, "ground_state": {"method": "r²SCAN", "program": "our DFT code", "energy_above_hull_meV_per_atom": 1, "magnetic_order": "antiferromagnetic", "kind_of_order_is_decided_in_this_method": false}, "notes_on_the_results": {"notes": ["Within 1.5 eV of the Fermi level the density of states, per eV and atom and averaged over about 0.1 eV, is highest (1.39) at −0.60 eV. Within 1.5 eV of the Fermi level it is lowest (0.51) at the upper end of that range.", "The remaining notes are on the crystal's structure and ground state.", "The magnetic order is undecided, since the lowest states are too close to rank with confidence. DFT often gives a metal weak moments that the real one lacks, so this one's may not be real."]}, "run_times": {"this_property": ["Our DFT code, r²SCAN single point with density of states, 2 runs (16 atoms, 240 k-points, 1,400-point k-mesh for the density of states, spin-polarised): 3.8 to 4.2 min each on 16 vCPUs (AMD EPYC)."]}}